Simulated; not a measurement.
{"subject": "Segregation of Zr to the Σ9 (111)/(-1-15)[1-10] asymmetric tilt boundary of Cu (fcc)", "series": ["Guests at the Σ9 (111)/(-1-15)[1-10] asymmetric tilt boundary of Cu (fcc), in which the guest changes", "Zr at the grain boundaries of Cu (fcc), in which the boundary changes", "Zr at the Σ9 (111)/(-1-15)[1-10] asymmetric tilt boundary of fcc metals, in which the host changes"], "method": "Plane-wave PAW r²SCAN, at a cutoff of 450 eV, with no spin–orbit coupling, zero-point energy or entropy. The periodic cell has 216 sites and one guest for every 1.00 nm² of the boundary, 7.6 Å from its images. Its size is fixed, and its second boundary, whose atoms are held, is 13.3 Å away. The learned potential PET-MAD proposed forms at the boundary from 36 starts. r²SCAN relaxed 7 of those forms, mostly the likeliest to be lowest. The perfect crystal, in a cell of 108 sites, was searched likewise. The starts had the guest both on sites and in holes, and an atom that it replaces goes to the perfect crystal. A guest beside a vacancy wasn't tried, and a large one may lie lower there. Relaxations ran to 0.015 eV/Å, looser than the program's default, on 3 k-points with a Gaussian smearing of 0.25 eV. Each energy is a single point on 24 k-points, at a smearing of 0.15 eV, with a search for lower electronic states, extrapolated to no smearing. In those the program solves a few k-points and interpolates to the rest, which isn't its default, and the search's trials take a coarser mesh. The other cells' meshes are about as dense. The other methods are such single points on r²SCAN's lowest structures, scaled to their own volume of Cu: PBEsol (360 eV, lengths × 0.9964) and RPBE (360 eV, lengths × 1.0269). Neighbours are an element's atoms up to 1.25 times as far as its nearest. A segregation energy is a form's energy less that of the guest's lowest form in the perfect crystal, so a negative one means that the boundary binds it. Whether the guest would dissolve or precipitate isn't tested.", "known_errors": "In our tests on 14 cases in metals, twice the area moved the lowest segregation energy by 0.04 eV on average (6% of the mean size, and at most 0.20 eV), and the change in the work of separation by 0.05 eV on average (5% of the mean size, and at most 0.39 eV). Harder searches on other potentials found a form over 0.05 eV lower, in the bulk or at the boundary, in none of 40 random cases, and on the faces in 1 of 40.", "lab_check": "This sort missed its lab check, of segregation energies in metals. Differences between guests' enthalpies in one metal were off by 0.43 eV, or 139% of their measured size. The median of three of our higher-energy boundaries stood for a polycrystal. Ours is the lowest site's energy at 0 K, while a measurement is made hot, and averages over many sites.", "clean_boundary": {"method": "r²SCAN", "crystal": "fcc", "sigma": 9, "disorientation_deg": 38.94, "energy_J_m2": 0.731, "excess_volume_A": 0.14, "work_of_separation_J_m2": 2.71, "roomiest_hole_radius_A": 1.91, "roomiest_hole_radius_in_the_bulk_A": 1.79, "repeat_in_coincidence_cells": 2, "found_by": "A search of 11,649 trials on interatomic potentials, ranked by the learned PET-MAD, varied the grains' slide, the boundary's number of atoms and its repeat, at the crystal's composition. r²SCAN relaxed the lowest candidates, and this is the lowest of those that ended soundly, or the simplest that ties with it. Another form lies within 3% of its energy. A candidate whose thin grains transformed to their middles fell lower, so this form is metastable in this cell."}, "in_the_perfect_crystal": [{"form": "in place of Cu", "r²SCAN": {"site_without_the_guest": {"neighbours": "12 Cu at a mean 2.53 Å", "Voronoi_volume_A3": 11.4}, "guest_to_neighbours_A": {"Cu": [2.63, 2.63, 2.63, 2.63, 2.63, 2.63, 2.63, 2.63, 2.63, 2.63, 2.63, 2.63]}, "guest_Voronoi_volume_A3": 12.9, "largest_move_of_the_host_A": 0.11, "guest_Bader_charge_e": 1.51}}], "at_the_boundary": [{"form": "in place of Cu, 1.1 Å from the plane (the roomiest site)", "such_places_per_nm2": 3.01, "r²SCAN": {"site_without_the_guest": {"neighbours": "13 Cu at a mean 2.64 Å", "Voronoi_volume_A3": 12.6}, "guest_to_neighbours_A": {"Cu": [2.59, 2.59, 2.64, 2.64, 2.72, 2.73, 2.75, 2.75, 2.83, 2.83, 2.86, 2.86, 2.93, 3.04]}, "guest_Voronoi_volume_A3": 14.1, "largest_move_of_the_host_A": 0.27, "guest_Bader_charge_e": 1.56, "segregation_energy_eV": -0.81}}, {"form": "in place of Cu, 1.2 Å from the plane", "such_places_per_nm2": 3.01, "r²SCAN": {"site_without_the_guest": {"neighbours": "13 Cu at a mean 2.63 Å", "Voronoi_volume_A3": 12.3}, "guest_to_neighbours_A": {"Cu": [2.57, 2.6, 2.61, 2.62, 2.63, 2.73, 2.73, 2.8, 2.8, 2.84, 2.87, 2.87, 2.9]}, "guest_Voronoi_volume_A3": 14.0, "largest_move_of_the_host_A": 0.22, "guest_Bader_charge_e": 1.57, "segregation_energy_eV": -0.65}}, {"form": "in place of Cu, 1.0 Å from the plane", "such_places_per_nm2": 3.01, "r²SCAN": {"site_without_the_guest": {"neighbours": "13 Cu at a mean 2.64 Å", "Voronoi_volume_A3": 12.4}, "guest_to_neighbours_A": {"Cu": [2.59, 2.59, 2.59, 2.59, 2.7, 2.7, 2.75, 2.75, 2.85, 2.85, 2.86, 2.86, 2.94, 2.98]}, "guest_Voronoi_volume_A3": 13.8, "largest_move_of_the_host_A": 0.27, "guest_Bader_charge_e": 1.55, "segregation_energy_eV": -0.64}}, {"form": "in place of Cu, 1.4 Å from the plane", "such_places_per_nm2": 3.01, "r²SCAN": {"site_without_the_guest": {"neighbours": "12 Cu at a mean 2.59 Å", "Voronoi_volume_A3": 12.1}, "guest_to_neighbours_A": {"Cu": [2.56, 2.6, 2.6, 2.62, 2.63, 2.72, 2.72, 2.81, 2.82, 2.85, 2.86, 2.86, 2.91]}, "guest_Voronoi_volume_A3": 14.0, "largest_move_of_the_host_A": 0.3, "guest_Bader_charge_e": 1.57, "segregation_energy_eV": -0.62}}, {"form": "in place of Cu, 3.2 Å from the plane", "such_places_per_nm2": 3.01, "r²SCAN": {"site_without_the_guest": {"neighbours": "12 Cu at a mean 2.59 Å", "Voronoi_volume_A3": 12.1}, "guest_to_neighbours_A": {"Cu": [2.54, 2.6, 2.61, 2.61, 2.61, 2.72, 2.74, 2.8, 2.81, 2.82, 2.83, 2.86, 2.88]}, "guest_Voronoi_volume_A3": 13.8, "largest_move_of_the_host_A": 0.29, "guest_Bader_charge_e": 1.56, "segregation_energy_eV": -0.58}}, {"form": "in place of Cu, 3.4 Å from the plane", "such_places_per_nm2": 3.01, "r²SCAN": {"site_without_the_guest": {"neighbours": "12 Cu at a mean 2.56 Å", "Voronoi_volume_A3": 11.9}, "guest_to_neighbours_A": {"Cu": [2.56, 2.6, 2.6, 2.61, 2.61, 2.74, 2.75, 2.78, 2.79, 2.81, 2.81, 2.81, 3.0]}, "guest_Voronoi_volume_A3": 13.8, "largest_move_of_the_host_A": 0.45, "guest_Bader_charge_e": 1.56, "segregation_energy_eV": -0.43}}, {"form": "in place of Cu, 0.4 Å from the plane (the tightest site)", "such_places_per_nm2": 3.01, "r²SCAN": {"site_without_the_guest": {"neighbours": "11 Cu at a mean 2.47 Å", "Voronoi_volume_A3": 11.0}, "guest_to_neighbours_A": {"Cu": [2.54, 2.54, 2.57, 2.58, 2.58, 2.58, 2.6, 2.6, 2.63, 2.69, 2.69, 3.11]}, "guest_Voronoi_volume_A3": 12.8, "largest_move_of_the_host_A": 0.21, "guest_Bader_charge_e": 1.48, "segregation_energy_eV": 0.49}}], "lowest_form": {"segregation_energy_eV": {"r²SCAN": -0.81, "PBEsol": -0.81, "RPBE": -0.66}, "agreement": "The methods agree on the sign. In r²SCAN, PBEsol and RPBE the boundary binds the guest. They span 0.15 eV, or 19% of the largest."}, "cohesion": {"method": "The cell is parted at the weakest cut that was found for the clean boundary (others may be as weak) by 13 Å of vacuum, with a dipole correction, and relaxed. The change in the work of separation is the guest's energy on the faces less that in its lowest form at the boundary (Rice and Wang's measure), so a positive one strengthens it and a negative one embrittles it. This is ideal brittle parting, with no plasticity, and it matters only as far as the guest gathers there. r²SCAN relaxed 4 of the potential's forms on the faces.", "lab_check": "This sort passed its lab check, of the sign of a guest's effect on cohesion in metals. Most of those measurements are loose, and the size of the change is unchecked.", "with_the_guest_in_its_lowest_form_on_or_just_under_either_face": {"form": "in place of Cu, 0.7 Å beneath the outermost plane of a face, though open to the vacuum", "r²SCAN": {"site_without_the_guest": {"neighbours": "10 Cu at a mean 2.56 Å"}, "guest_off_that_site_A": 0.4, "guest_to_neighbours_A": {"Cu": [2.62, 2.62, 2.66, 2.72, 2.72, 2.74, 2.74, 2.84, 2.89, 2.89]}, "largest_move_of_the_host_A": 0.25, "guest_Bader_charge_e": 1.52, "change_in_work_function_eV": -0.03, "segregation_energy_eV": -0.6}, "change_in_work_of_separation_eV_per_guest": {"r²SCAN": 0.21, "PBEsol": 0.26, "RPBE": 0.38}, "at_this_coverage": {"r²SCAN": {"J_m2": 0.03, "percent_of_the_clean_work": 1.2}}, "agreement": "The methods agree on the sign. In r²SCAN, PBEsol and RPBE it raises the work of separation of the boundary. They span 0.17 eV, or 45% of the largest."}, "with_the_guest_left_where_that_cut_finds_it": {"form": "in place of Cu, 0.5 Å beyond the outermost plane of a face", "r²SCAN": {"site_without_the_guest": {"neighbours": "9 Cu at a mean 2.52 Å"}, "guest_off_that_site_A": 0.46, "guest_to_neighbours_A": {"Cu": [2.61, 2.61, 2.65, 2.65, 2.65, 2.66, 2.83, 2.84, 2.84]}, "largest_move_of_the_host_A": 0.12, "guest_Bader_charge_e": 1.44, "change_in_work_function_eV": -0.29, "segregation_energy_eV": -0.33}, "change_in_work_of_separation_eV_per_guest": {"r²SCAN": 0.48, "PBEsol": 0.53, "RPBE": 0.68}, "at_this_coverage": {"r²SCAN": {"J_m2": 0.08, "percent_of_the_clean_work": 2.8}}, "agreement": "The methods agree on the sign. In r²SCAN, PBEsol and RPBE it raises the work of this parting, which isn't the easiest. They span 0.20 eV, or 29% of the largest."}}, "structure": {"about": "The lowest form at the boundary, relaxed in r²SCAN, in Å, from the guest outwards. The boundary is normal to z.", "cell": [[7.585, 0.0, 0.0], [0.0, 13.138, 0.0], [0.0, 6.147, 25.054]], "atoms": "Zr 0.00 0.00 0.00; Cu -2.59 -0.06 0.01; Cu 2.59 -0.07 0.00; Cu -1.32 2.20 -0.61; Cu 1.32 2.20 -0.62; Cu -1.29 -2.36 -0.46; Cu 1.30 -2.35 -0.46; Cu 1.31 -1.57 1.84; Cu -1.31 -1.57 1.84; Cu -1.29 0.59 -2.45; Cu 1.28 0.59 -2.46; Cu -1.29 0.85 2.41; Cu 1.29 0.85 2.41; Cu 0.00 -1.58 -2.47; Cu 0.00 2.71 1.37; Cu 0.00 2.82 -2.59; Cu 2.52 -1.56 -2.45; Cu -2.52 -1.56 -2.46; Cu 0.00 -0.79 3.85; Cu 2.52 2.74 1.39; Cu -2.53 2.74 1.39; Cu 3.79 2.10 -0.57; Cu 0.00 4.36 -0.54; Cu -3.79 -2.31 -0.46; Cu -3.79 -1.54 1.81; Cu -1.27 -4.07 1.43; Cu 1.27 -4.06 1.43; Cu 0.01 -4.49 -0.58; Cu 3.79 0.57 -2.42; Cu 3.79 0.84 2.35; Cu 0.00 -3.18 3.29; Cu 2.55 2.83 -2.61; Cu -2.55 2.83 -2.61; Cu -2.54 -0.79 3.88; Cu 2.54 -0.79 3.88; Cu -0.01 1.30 -4.55; Cu -1.26 -3.77 -2.58; Cu 1.27 -3.77 -2.58; Cu 1.26 -0.87 -4.54; Cu -1.27 -0.87 -4.54; Cu -0.01 1.56 4.56; Cu 1.25 3.30 3.38; Cu -1.27 3.30 3.38; Cu -2.54 4.38 -0.54; Cu 2.55 4.37 -0.54; Cu -2.53 -4.50 -0.59; Cu 2.54 -4.50 -0.59; Cu -2.54 -3.20 3.31; Cu 2.54 -3.20 3.31; Cu 1.26 4.93 1.55; Cu -1.27 4.93 1.55; Cu 2.53 1.31 -4.56; Cu -2.54 1.31 -4.55; Cu 2.53 1.56 4.56; Cu -2.54 1.56 4.56; Cu 0.00 -3.06 -4.59; Cu -3.79 -4.05 1.43; Cu 1.26 5.02 -2.57; Cu -1.27 5.02 -2.57; Cu -3.79 -3.75 -2.57; Cu 1.26 3.53 -4.62; Cu -1.27 3.53 -4.62; Cu 3.79 -0.87 -4.52; Cu 1.26 -2.49 5.29; Cu -1.26 -2.49 5.29; Cu 3.79 3.29 3.38; Cu 2.52 -3.05 -4.58; Cu -2.53 -3.05 -4.58; Cu 1.26 -0.09 5.94; Cu -1.27 -0.09 5.94; Cu 3.79 4.93 1.56; Cu 0.00 -5.99 -2.52; Cu -0.01 -0.16 -6.61; Cu -1.26 -6.59 -0.30; Cu 1.27 -6.59 -0.30; Cu 0.00 4.08 5.36; Cu 1.26 -5.05 4.30; Cu -1.27 -5.05 4.30; Cu 3.79 5.03 -2.58; Cu 3.79 3.53 -4.63; Cu 2.53 -5.98 -2.52; Cu -2.53 -5.98 -2.52; Cu 3.79 -2.49 5.30; Cu -1.26 5.69 3.86; Cu 1.27 5.69 3.86; Cu 1.26 2.03 -6.61; Cu -1.27 2.03 -6.61; Cu 3.79 -0.08 5.95; Cu 2.52 -0.16 -6.60; Cu -2.54 -0.16 -6.60; Cu 1.26 -5.25 -4.61; Cu -1.27 -5.25 -4.61; Cu 1.26 2.35 6.59; Cu -1.27 2.35 6.59; Cu 1.26 -2.35 -6.61; Cu -1.27 -2.35 -6.61; Cu 2.52 4.08 5.36; Cu -2.53 4.08 5.36; Cu 0.00 7.06 2.12; Cu -0.01 -1.75 7.33; Cu -3.79 -6.59 -0.28; Cu 3.79 -5.06 4.33; Cu -0.01 -4.28 6.44; Cu -2.53 7.07 2.12; Cu 2.53 7.07 2.12; Cu -3.79 5.70 3.87; Cu 3.79 2.03 -6.62; Cu -0.01 4.23 -6.67; Cu 3.79 -5.25 -4.61; Cu 2.52 -1.75 7.33; Cu -2.53 -1.75 7.33; Cu 3.78 2.35 6.60; Cu 3.79 -2.35 -6.61; Cu -0.01 0.68 7.98; Cu -0.01 -4.54 -6.68; Cu 2.52 -4.28 6.44; Cu -2.53 -4.28 6.44; Cu 2.52 4.23 -6.67; Cu -2.53 4.23 -6.68; Cu 2.52 0.68 7.98; Cu -2.54 0.68 7.98; Cu 2.52 -4.53 -6.67; Cu -2.54 -4.53 -6.67; Cu -0.01 -7.42 -4.64; Cu 0.00 6.49 5.89; Cu -0.01 -1.65 -8.63; Cu 1.25 0.56 -8.69; Cu -1.28 0.56 -8.68; Cu 1.26 4.84 7.41; Cu -1.27 4.84 7.41; Cu -0.01 2.72 -8.67; Cu 2.52 -7.42 -4.65; Cu -2.53 -7.42 -4.65; Cu 2.52 6.48 5.90; Cu -2.53 6.48 5.89; Cu 2.52 -1.65 -8.63; Cu -2.54 -1.65 -8.63; Cu -0.01 3.08 8.61; Cu 1.25 -3.53 8.48; Cu -1.28 -3.53 8.48; Cu 2.51 2.72 -8.67; Cu -2.54 2.72 -8.67; Cu 3.78 0.56 -8.68; Cu 2.51 3.08 8.62; Cu -2.54 3.08 8.62; Cu 1.25 -0.95 9.39; Cu -1.27 -0.95 9.39; Cu 1.26 -6.70 -6.73; Cu -1.27 -6.70 -6.73; Cu 1.25 -3.83 -8.71; Cu -1.28 -3.83 -8.71; Cu 3.79 4.84 7.41; Cu 3.78 -3.53 8.48; Cu 3.78 -0.95 9.39; Cu 3.79 -6.69 -6.73; Cu 1.25 1.39 10.05; Cu -1.28 1.39 10.05; Cu 3.78 -3.83 -8.71; Cu -0.01 -5.96 -8.85; Cu 1.25 -0.96 -10.63; Cu -1.28 -0.96 -10.63; Cu -0.01 -2.74 10.43; Cu 1.25 7.21 7.96; Cu -1.27 7.21 7.96; Cu 3.78 1.39 10.05; Cu -0.02 1.15 -10.85; Cu 2.52 -5.96 -8.85; Cu -2.54 -5.96 -8.85; Cu 2.52 -2.74 10.43; Cu -2.54 -2.74 10.43; Cu -0.01 5.62 9.55; Cu -0.02 -3.14 -10.72; Cu 2.51 1.15 -10.85; Cu -2.54 1.15 -10.85; Cu 1.25 3.37 -10.68; Cu -1.28 3.37 -10.68; Cu 1.25 3.78 10.59; Cu -1.28 3.78 10.59; Cu 3.78 -0.96 -10.63; Cu 2.52 5.62 9.55; Cu -2.54 5.62 9.55; Cu 3.78 7.21 7.96; Cu 2.51 -3.14 -10.72; Cu -2.54 -3.14 -10.72; Cu -0.02 -0.21 11.60; Cu 3.78 3.37 -10.68; Cu 3.78 3.78 10.59; Cu 2.51 -0.21 11.60; Cu -2.54 -0.21 11.60; Cu 1.25 -8.19 -8.71; Cu -1.28 -8.19 -8.71; Cu -0.02 2.17 12.08; Cu 1.25 -5.33 -11.15; Cu -1.28 -5.33 -11.15; Cu 2.51 2.17 12.08; Cu -2.54 2.17 12.08; Cu 3.78 -8.20 -8.72; Cu 1.25 -2.16 12.41; Cu -1.28 -2.16 12.41; Cu -0.02 8.00 9.99; Cu 3.78 -5.33 -11.15; Cu 2.51 8.00 9.99; Cu -2.55 8.00 9.99; Cu -0.02 -7.49 -10.75; Cu 3.78 -2.16 12.41; Cu -0.02 4.67 12.43; Cu 2.51 -7.49 -10.75; Cu -2.54 -7.49 -10.75; Cu 2.51 4.67 12.43; Cu -2.54 4.67 12.43; Cu 1.25 6.68 11.77; Cu -1.28 6.68 11.77; Cu 3.78 6.68 11.77; Cu -0.02 8.81 12.30; Cu 2.51 8.81 12.30; Cu -2.54 8.81 12.30"}, "run_times": ["relaxations with the learned potential PET-MAD, which propose the guest's sites, 3 runs (108 to 216 atoms): 88 to 690 s each on 16 vCPUs (AMD EPYC).", "r²SCAN relaxation, 4 runs (108 to 109 atoms): 95 to 267 s each on 8 vCPUs (AMD EPYC).", "r²SCAN single point, with a search for lower electronic states, in the DFT code, 2 runs (108 atoms): 354 to 514 s each on 16 vCPUs (AMD EPYC).", "PBEsol stresses of the perfect crystal, for its lattice, in the DFT code (1 atoms): 4 s on 16 vCPUs (AMD EPYC).", "PBEsol single point, with a search for lower electronic states, in the DFT code, 2 runs (108 atoms): 319 to 585 s each on 8 vCPUs (AMD EPYC).", "RPBE stresses of the perfect crystal, for its lattice, in the DFT code (1 atoms): 5 s on 16 vCPUs (AMD EPYC).", "RPBE single point, with a search for lower electronic states, in the DFT code, 2 runs (108 atoms): 466 to 680 s each on 8 vCPUs (AMD EPYC, Intel Xeon).", "r²SCAN relaxation (216 atoms): 10 s on one H200.", "r²SCAN relaxation, 9 runs (216 atoms): 135 to 498 s each on 16 vCPUs (AMD EPYC, AMD EPYC 9755, Intel Xeon).", "r²SCAN single point, with a search for lower electronic states, in the DFT code, 2 runs (216 atoms): 71 to 88 s each on one H200.", "r²SCAN single point, with a search for lower electronic states, in the DFT code, 7 runs (216 atoms): 613 to 1,211 s each on 32 vCPUs (AMD EPYC, Intel Xeon).", "PBEsol single point, with a search for lower electronic states, in the DFT code, 2 runs (216 atoms): 782 to 814 s each on 16 vCPUs (AMD EPYC).", "RPBE single point, with a search for lower electronic states, in the DFT code (216 atoms): 1,045 s on 16 vCPUs (Intel Xeon 6975P-C).", "RPBE single point, with a search for lower electronic states, in the DFT code, 2 runs (216 atoms): 25 to 34 s each on one H200.", "r²SCAN relaxation, 5 runs (216 atoms): 14 to 20 s each on one H100.", "r²SCAN single point, with a search for lower electronic states, in the DFT code, 3 runs (216 atoms): 87 to 105 s each on one H100.", "PBEsol single point, with a search for lower electronic states, in the DFT code, 2 runs (216 atoms): 36 to 43 s each on one H100.", "PBEsol single point, with a search for lower electronic states, in the DFT code (216 atoms): 34 s on one H200.", "RPBE single point, with a search for lower electronic states, in the DFT code, 2 runs (216 atoms): 43 to 44 s each on one H100."]}